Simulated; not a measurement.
{"material": "P-1 HfZrO₄(001) [baddeleyite (001)] on R-3c Cr₂O₃(01-12)", "family": "junctions of semiconductors and insulators", "design": {"substrate": "Cr2O3", "film": "HfZrO4", "fit": 1}, "method": "One abrupt interface between two stoichiometric slabs in vacuum, at 0 K, with the film strained to the substrate. Indices are on the axes of each space group's standard setting. Each crystal was relaxed beforehand in r²SCAN+rVV10 in VASP. The learned potential PET-MAD ranked its faces and endings, and with D3 chose the arrangement, and but for magnetic metals and some other magnets set the film's thinning and inner displacements and each slab's far face, which DFT holds as they are. r²SCAN+rVV10 in our DFT code (PAW, 480 eV, dipole correction) relaxed up to 6 Å on each side of the interface, and the same atoms of each slab alone, for up to three pairs of endings. The values are those of the pair with the highest work of separation less the cost of its two cuts, which is the potential's less what the bare slabs gain in DFT. Band edges are those of the unstrained bulk crystals in HSE06, plus any spin–orbit shift from r²SCAN in VASP, lined up by the atoms' potentials in each slab's middle, and followed to the interface along any field there.", "check_against_measurements": {"summary": "The valence offsets were compared with published measurements on 103 pairs, whatever face was measured, and the conduction offsets on 40, many of them derived from measured gaps. They were 0.91 and 0.93 eV off (root mean square). Half of the valence offsets were within 0.38 eV, but 19 missed by over 1 eV, and the worst by 3.9 eV. Sorted afterwards, those with a face that is said to be made neutral by a partly filled plane, or with a warning of a field, did no better than predicting no change, and those with a gap of over 6 eV were about 1.2 eV off. The work and the dipole are unchecked. About a fifth of the library was added after this comparison: most of its magnets, ordered alloys and semimetals, every crystal of over 24 atoms, and those with Pr, Nd or a noble gas.", "properties": {"valence offset": {"bar": "missed, with a mean error in a change of 0.92 eV, against a bar of 0.35 and 1.76 for predicting no change", "least_change_taken_as_resolved": "0.95 eV"}, "conduction offset": {"bar": "missed, with a mean error in a change of 0.70 eV, against a bar of 0.35 and 1.42 for predicting no change", "least_change_taken_as_resolved": "0.95 eV"}}}, "known_limit": "Our DFT code often warns that a k-mesh, which is shifted off Γ, lacks the crystal's symmetry. For 107 bulk crystals with that warning, the HSE06 gaps were within 0.1 eV of VASP's. Its effect on the slabs is untested.", "warnings": ["HSE06 can miss a magnet's gap by over 1 eV. It makes those of iron(III)'s and chromium(III)'s oxides too wide, and those of manganese(II)'s compounds too narrow.", "HfZrO₄ is a small ordered cell, which stands for a crystal whose mixed atoms are usually disordered. Its gap and band edges may differ from a random one's by a few tenths of an eV.", "Nothing tests how far the two crystals would react in time, or whether this interface could be grown. Other faces, endings or oxygen contents can give very different values."], "caution": "Some of these results are doubtful; see the notes after them.", "substrate": {"formula": "Cr2O3", "space_group": "R-3c", "lattice_lengths_A": [4.943, 4.943, 13.626], "face": "(01-12)", "cells_in_the_ending": 1, "outer_planes_before_relaxing": "O₂, Cr₂ at 0.4 Å, O₂ at 1.1 Å, Cr₂ at 1.8 Å", "on_the_relaxed_bare_face": "each element's outermost atom lies at a depth of 0.0 Å for O and 0.5 Å for Cr", "space_group_note": "The group is that without the spins. The cell was relaxed in a magnetic order of lower symmetry.", "hse06_gap_eV": 4.54, "r2scan_rvv10_gap_without_spin_orbit_coupling_eV": 2.59, "spin_orbit_coupling_included": false, "bare_ionisation_energy_eV": 6.88, "bare_electron_affinity_eV": 2.33}, "film": {"formula": "HfZrO4", "space_group": "P-1", "lattice_lengths_A": [5.118, 5.194, 5.295], "face": "(001)", "cells_in_the_ending": 1, "outer_planes_before_relaxing": "O, ZrO at 0.8 Å, HfO at 1.6 Å, O₂ at 2.5 Å (the cut goes through a plane of O₂, and leaves it partly filled, with O)", "on_the_relaxed_bare_face": "each element's outermost atom lies at a depth of 0.0 Å for O, 0.9 Å for Zr and 1.2 Å for Hf", "note": "The lattice lengths are the unstrained crystal's, and the bare levels the strained film's.", "hse06_gap_eV": 5.37, "r2scan_rvv10_gap_without_spin_orbit_coupling_eV": 4.29, "spin_orbit_coupling_included": true, "bare_ionisation_energy_eV": 8.19, "bare_electron_affinity_eV": 2.82}, "fit": "1 cell of HfZrO₄(001) on 1 of Cr₂O₃(01-12), with [100] along [2-1-10], in 26.5 Å² and 98 atoms; the film is strained by +3.3% and −3.4% in the plane and −0.4% along its normal", "values": {"valence_offset_eV": -1.46, "conduction_offset_eV": -0.64, "work_of_separation_J_per_m2": 2.74, "shortest_distance_across_A": 1.91, "interface_dipole_eV": -0.15, "alignment": "staggered (type II), with the lower conduction edge in HfZrO₄ and the higher valence edge in Cr₂O₃"}, "standard_errors": {"valence_offset_eV": 0.05, "conduction_offset_eV": 0.05, "interface_dipole_eV": 0.09}, "definitions": {"valence_offset_eV": "The film's valence edge less the substrate's.", "conduction_offset_eV": "The film's conduction edge less the substrate's.", "work_of_separation_J_per_m2": "The energy to part the interface into two relaxed slabs, with the film still strained.", "shortest_distance_across_A": "The shortest distance between an atom of the substrate and one of the film.", "interface_dipole_eV": "How far joining raises the film's levels against the substrate's, from where a common vacuum level puts them.", "standard_errors": "Rough allowances for tied endings, a field in a slab, charge in r²SCAN's bands or a semimetal's gap on the k-mesh. They aren't statistical, and leave out the method's own error."}, "search": ["the learned potential PET-MAD, with D3's dispersion, relaxed 32 placings of 2 pairs of endings, and has a work of separation of 2.54 J/m² for this one", "Cr₂O₃ ends, before relaxing and in one cell of its face, in O₂, Cr₂ at 0.4 Å, O₂ at 1.1 Å, Cr₂ at 1.8 Å", "HfZrO₄ ends, before relaxing and in one cell of its face, in O, ZrO at 0.8 Å, HfO at 1.6 Å, O₂ at 2.5 Å (the cut goes through a plane of O₂, and leaves it partly filled, with O)", "HfZrO₄'s indices are on its ordered cell's axes, and its (001) is the (001) face of its parent baddeleyite", "the potential has no spin, and was given Ga in place of Cr"], "other_endings": ["in the same DFT with HfZrO₄ ending in O, HfO at 0.8 Å, ZrO at 1.5 Å, O₂ at 2.5 Å (the cut goes through a plane of O₂, and leaves it partly filled, with O), which ranks 0.04 J/m² behind: valence offset −1.36 eV, conduction offset −0.54 eV, dipole +0.03 eV and work of separation 2.73 J/m², with a bare ionisation energy of 8.27 eV for HfZrO₄ and O–Cr nearest across (its joined cell's furthest atom, of O, moved 0.60 Å)", "another pair of endings ties with the first, in this ranking or in the potential's alone, so its values could have come first"], "bonding": "shortest distance across 1.91 Å (O–Cr, the film's atom first); contacts within 1.17 times their covalent radii and 0.7 Å of both atoms' shortest: O–Cr 7.5 per nm² at 1.91–2.06 Å, Zr–O 3.8 per nm² at 2.08 Å", "magnetism": ["bulk Cr₂O₃ is antiferromagnetic, with 2.8 µB on Cr, which came lowest from 10 collinear starts in VASP's r²SCAN before it was relaxed, by 23 meV for each magnetic atom; longer and non-collinear orders weren't tried, and the real crystal's may differ", "in our DFT code's spheres, which differ from VASP's, its magnetic atoms nearest the interface have 2.3 to 2.4 µB on Cr, against 2.3 µB on Cr at the bare face; inside the slab they have 2.3 to 2.4 µB on Cr", "Cr₂O₃'s cells are counted as magnetic ones, and its slab's moments needn't cancel", "with spins started as in the bulk, the joined cell has 0.0 µB, and its parts 0.0"], "moments_of_the_structures_atoms_bohr_magnetons": [-0.02, -0.02, -2.3, -2.3, -0.02, -0.02, 2.3, 2.3, 0.01, 0.01, -0.0, -0.0, -2.29, -2.29, 0.0, 0.0, 2.35, 2.35, 0.0, 0.0, -0.0, -0.0, -2.34, -2.34, 0.0, 0.0, 2.34, 2.34, 0.0, 0.0, 0.0, -0.0, -2.34, -2.34, -0.0, 0.0, 2.34, 2.35, 0.0, -0.0, -0.0, 0.01, -2.33, -2.32, 0.01, 0.0, 2.38, 2.29, 0.0, 0.02, 0.0, 0.0, -0.0, -0.0, -0.0, -0.0, 0.0, 0.0, 0.0, -0.0, -0.0, -0.0, 0.0, 0.0, -0.0, 0.0, 0.0, 0.0, 0.0, -0.0, 0.0, 0.0, 0.0, 0.0, -0.0, -0.0, 0.0, 0.0, 0.0, -0.0, 0.0, 0.0, 0.0, 0.0, 0.0, -0.0, 0.0, 0.0, 0.0, 0.0, 0.0, -0.0, 0.0, 0.0, 0.01, 0.01, 0.01, 0.01], "structure": {"cell_A": [[4.943, 0.0, 0.0], [0.0, 5.364, 0.0], [0.0, 0.0, 51.84]], "symbols": "O O Cr Cr O O Cr Cr O O O O Cr Cr O O Cr Cr O O O O Cr Cr O O Cr Cr O O O O Cr Cr O O Cr Cr O O O O Cr Cr O O Cr Cr O O O O Zr Hf O O O O Hf Zr O O O O Zr Hf O O O O Hf Zr O O O O Zr Hf O O O O Hf Zr O O O O Zr Hf O O O O Hf Zr O O", "substrate_atoms": 50, "positions_from_the_learned_potential_A": [[1.73, 1.16, 6.69], [0.75, 3.84, 6.69], [0.16, 0.25, 7.11], [2.32, 2.94, 7.11], [3.98, 1.76, 7.67], [3.43, 4.44, 7.67], [2.51, 0.57, 8.48], [4.91, 3.26, 8.48], [0.77, 5.18, 8.92], [1.7, 2.5, 8.92], [4.18, 3.41, 10.26], [3.24, 0.73, 10.26], [2.47, 2.64, 10.66], [0.0, 5.32, 10.65], [1.52, 4.1, 11.41], [0.95, 1.42, 11.41], [4.94, 2.98, 12.12], [2.47, 0.3, 12.12], [3.23, 2.12, 12.53], [4.18, 4.8, 12.53], [1.71, 0.31, 13.92], [0.76, 2.99, 13.92], [4.94, 4.81, 14.33], [2.47, 2.13, 14.33], [3.99, 1.01, 15.04], [3.42, 3.69, 15.04], [2.47, 5.26, 15.74], [4.94, 2.57, 15.74], [0.76, 4.39, 16.15], [1.71, 1.71, 16.15], [4.18, 2.59, 17.55], [3.23, 5.27, 17.55], [2.47, 1.73, 17.96], [4.94, 4.41, 17.96], [1.51, 3.24, 18.69], [0.97, 0.56, 18.69], [0.01, 2.04, 19.42], [2.46, 4.72, 19.45], [3.24, 1.28, 19.82], [4.18, 3.96, 19.77], [1.73, 4.85, 21.2], [0.77, 2.23, 21.19], [0.01, 4.09, 21.53], [2.51, 1.47, 21.59], [4.03, 0.18, 22.34], [3.51, 2.95, 22.36], [2.49, 4.49, 23.1], [0.1, 1.67, 22.99], [0.84, 3.6, 23.54], [1.82, 0.95, 23.33], [2.53, 5.05, 45.15], [4.69, 2.45, 44.74], [1.35, 3.72, 44.23], [3.6, 0.95, 43.96], [0.18, 5.11, 43.5], [2.06, 2.09, 43.06], [2.49, 4.66, 42.59], [4.29, 1.59, 41.95], [1.06, 0.49, 41.64], [3.2, 3.18, 41.28], [4.89, 4.29, 40.97], [1.67, 2.03, 40.3], [2.18, 4.87, 40.02], [3.88, 2.62, 39.26], [0.67, 3.67, 39.04], [2.78, 0.99, 38.64], [4.51, 5.3, 38.4], [1.26, 2.14, 37.64], [1.79, 4.72, 37.44], [3.48, 1.57, 36.67], [0.27, 0.52, 36.44], [2.38, 3.19, 36.04], [4.11, 4.25, 35.82], [0.84, 2.03, 35.04], [1.38, 4.85, 34.84], [3.05, 2.63, 34.06], [4.78, 3.69, 33.84], [1.95, 1.0, 33.44], [3.68, 5.31, 33.2], [0.43, 2.15, 32.44], [0.96, 4.74, 32.24], [2.65, 1.58, 31.47], [4.38, 0.53, 31.24], [1.55, 3.2, 30.84], [3.28, 4.26, 30.62], [0.03, 2.03, 29.85], [0.54, 4.86, 29.57], [2.27, 2.6, 28.91], [3.97, 3.69, 28.6], [1.14, 1.04, 28.23], [2.87, 5.28, 27.95], [4.62, 2.21, 27.28], [0.23, 4.81, 26.82], [1.98, 1.78, 26.37], [3.53, 0.57, 26.02], [0.88, 3.23, 25.55], [2.78, 4.32, 25.11], [4.55, 1.73, 24.79]], "relaxed_positions_A": [[1.73, 1.16, 6.69], [0.75, 3.84, 6.69], [0.16, 0.25, 7.11], [2.32, 2.94, 7.11], [3.98, 1.76, 7.67], [3.43, 4.44, 7.67], [2.51, 0.57, 8.48], [4.91, 3.26, 8.48], [0.77, 5.18, 8.92], [1.7, 2.5, 8.92], [4.18, 3.41, 10.26], [3.24, 0.73, 10.26], [2.47, 2.64, 10.66], [0.0, 5.32, 10.65], [1.52, 4.1, 11.41], [0.95, 1.42, 11.41], [4.94, 2.98, 12.12], [2.47, 0.3, 12.12], [3.23, 2.12, 12.53], [4.18, 4.8, 12.53], [1.71, 0.31, 13.92], [0.76, 2.99, 13.92], [4.94, 4.81, 14.33], [2.47, 2.13, 14.33], [3.99, 1.01, 15.04], [3.42, 3.69, 15.04], [2.47, 5.26, 15.74], [4.94, 2.57, 15.74], [0.76, 4.39, 16.15], [1.71, 1.71, 16.15], [4.18, 2.59, 17.55], [3.23, 5.27, 17.55], [2.47, 1.73, 17.96], [4.94, 4.41, 17.96], [1.53, 3.3, 18.66], [0.96, 0.61, 18.66], [0.01, 2.17, 19.35], [2.48, 4.86, 19.37], [3.25, 1.31, 19.77], [4.19, 3.99, 19.79], [1.73, 4.87, 21.19], [0.79, 2.21, 21.14], [0.0, 4.0, 21.58], [2.5, 1.34, 21.6], [4.02, 0.2, 22.31], [3.44, 2.91, 22.31], [2.45, 4.5, 23.03], [0.07, 1.75, 22.91], [0.76, 3.59, 23.46], [1.76, 0.93, 23.37], [2.51, 5.04, 45.09], [4.67, 2.44, 44.68], [1.33, 3.71, 44.17], [3.58, 0.94, 43.9], [0.16, 5.1, 43.45], [2.04, 2.08, 43.0], [2.47, 4.65, 42.53], [4.27, 1.58, 41.89], [1.04, 0.48, 41.59], [3.18, 3.17, 41.23], [4.87, 4.28, 40.91], [1.65, 2.02, 40.25], [2.16, 4.86, 39.97], [3.86, 2.61, 39.21], [0.65, 3.66, 38.98], [2.76, 0.97, 38.58], [4.49, 5.29, 38.35], [1.24, 2.13, 37.59], [1.77, 4.71, 37.38], [3.46, 1.56, 36.62], [0.25, 0.51, 36.39], [2.36, 3.18, 35.99], [4.09, 4.24, 35.76], [0.82, 2.02, 34.99], [1.36, 4.84, 34.78], [3.03, 2.62, 34.0], [4.76, 3.68, 33.78], [1.93, 0.99, 33.38], [3.66, 5.3, 33.15], [0.41, 2.14, 32.39], [0.94, 4.72, 32.18], [2.63, 1.57, 31.42], [4.36, 0.52, 31.19], [1.53, 3.19, 30.78], [3.26, 4.25, 30.56], [0.01, 2.01, 29.8], [0.53, 4.85, 29.52], [2.25, 2.59, 28.85], [3.95, 3.68, 28.55], [1.12, 1.03, 28.17], [2.85, 5.27, 27.89], [4.6, 2.2, 27.23], [0.19, 4.79, 26.76], [1.96, 1.76, 26.32], [3.48, 0.53, 25.95], [0.84, 3.19, 25.5], [2.72, 4.28, 25.06], [4.52, 1.71, 24.75]], "largest_force_eV_per_A": 0.074}, "notes_on_the_results": {"warnings": ["HfZrO₄'s bare levels, and so the dipole, are those of its partly filled plane, and may be far from a real surface's. So may the line-up, where the crystals hardly bond."]}, "run_times": ["structure search with the learned potential PET-MAD and D3 (98 atoms): 276 s on 16 vCPUs (AMD EPYC).", "r²SCAN+rVV10 potentials and edges of a bulk crystal in our DFT code, 2 runs (10 to 12 atoms): 6 to 21 s each on 16 vCPUs (AMD EPYC).", "HSE06 band edges of a bulk crystal in our DFT code, 2 runs (10 to 12 atoms): 9 to 43 s each on 16 vCPUs (AMD EPYC, Intel Xeon).", "r²SCAN+rVV10 relaxation of a slab in our DFT code, 5 runs (48 to 98 atoms): 37 to 2,072 s each on 16 vCPUs (Intel Xeon).", "r²SCAN+rVV10 single point of a slab in our DFT code, 5 runs (48 to 98 atoms): 46 to 367 s each on 16 vCPUs (Intel Xeon)."]}